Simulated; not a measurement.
{"reaction": "BCl3 + SiHCl → BCl2SiHCl2", "what": "Insertion in the gas: SiHCl inserts into the B–Cl bond.", "about": "One reaction of two uncharged molecules in the gas. The first is a precursor for atomic layer or chemical vapour deposition, a fragment of one or the product of its earlier exchanges, and the other a co-reactant, etchant, by-product or radical that it may meet. Such reactions run where doses overlap, and are only analogues of those on a surface. The reaction was listed by rule, so the same pair may react faster in another way, and its molecules may never have been made. Each is taken as a monomer, though some, such as BH3 and many of Al's, dimerise. Formulas show which atoms are joined, and no multiple bonds.", "method": {"program": "PySCF 2.15.1, in Gaussian basis sets with density fitting. Elements beyond Kr have scalar-relativistic core potentials, and lighter ones no relativity.", "search": "The learned potential OrbMol-v2 searched each molecule's shapes, conformers and spins. It sought the path from random guesses with the bonds half made, and by drawing the free molecules together, and followed each saddle down on both sides. Isomers of one complex are taken to interconvert freely.", "structures": "The lowest few forms of each molecule and the lowest path's saddles were relaxed in ωB97X-D3(BJ), in def2-TZVP with def2-SVP on C and H. So were that path's intermediates, and the reactants' complex and the deepest one where the potential binds them by over 34 kJ/mol, in one whole spin. That functional also gave the harmonic vibrations (by finite differences), the dipoles, the Mayer bond orders and the Hirshfeld charges, whose free atoms are spherical, spin-restricted Hartree–Fock ones.", "energies": "Single points on those structures in def2-TZVPD, with no counterpoise correction. ωB97M-V is the main method, and each molecule has the spin that is lowest in it. Open shells are unrestricted, and so is a singlet saddle, pair's complex or molecule with a partly filled d shell, where ωB97X-D3(BJ) finds that lower. Those states were tested for stability only in that functional, from which the others start. The d⁰ molecules of Cr, Ru and Os were tested too, unless a doubt says otherwise, but are taken as open shells only where all four functionals prefer that by 8 kJ/mol or more, since exact exchange favours it. Other singlet molecules are restricted and untested. r²SCAN has no exact exchange, and usually puts barriers too low. Spin–orbit coupling is left out, but for the levels of free O, OH and halogen atoms, which are from separate first-order PBE0 runs in our DFT code.", "CCSD(T)": "On restricted Hartree–Fock orbitals with a frozen core, in def2-TZVPP, plus MP2's change on going to def2-QZVPP. It isn't extrapolated to a complete basis. Transition metals' outer s and p shells, and the d shells of Ga to Br and In to I, are correlated in these valence bases with no counterpoise correction, which overbinds their saddles and complexes (by up to 26 kJ/mol, or 39%, in a few tests in MP2).", "thermal_terms": "Ideal gases at 1 bar, of rigid rotors with unscaled harmonic vibrations, each in one conformer. The entropy of modes under about 100 cm⁻¹ is damped by Grimme's formula. All the methods share these terms.", "rates": "Transition-state theory from the free reactants over each saddle, with Eckart's tunnelling. That is in series with their meeting, as hard spheres 5 Å across, and with the products' parting, by detailed balance with such a meeting (or for a single product, with its falling apart at kT/h). They're forward rates, in the limit of high pressure, with any complex in a steady state. An error of 10 kJ/mol changes one eightfold at 300 °C. The shared entropies' error can be tenfold too, and isn't in the spread."}, "known_errors": ["Against measurements on small molecules, ωB97M-V missed three of our five marks. Its reaction enthalpies are off by 7 kJ/mol on average (8%) in 27 cases with no transition metal, which passed, and by 20 (24%) in 14 with one, which missed. Its 16 rates of abstraction are off threefold on average, which passed. Its 12 other rates are off twentyfold, and their changes between like cases by 106%, which missed. The worst are its only two of transition metals: Ti(NMe2)4 with NH3 is ten million times too slow, for no known reason, and Fe(CO)4 with H2, which changes spin, 20,000 times too fast. Its 20 activation energies are off by 7 kJ/mol (42%), which missed. In that order CCSD(T), which lacks that Ti case, is off by 6%, 16%, elevenfold, eightfold and 21%. Four more cases have no calculated rate. Nearly all the rates are of silanes and germanes, and none is of Mo, W, Ru, Rh or Ir, nor of an exchange between centres, a silylation, an addition to an oxo or a transfer of O.", "In 47 random cases with a rate, most of them small, a separate search from other random starts gave one over ten times higher in 1 (2%), by 300,000 times, and over ten times lower in 2.", "DFT refines only the potential's lowest saddle for a stage, unless that fails. "], "molecules": {"BCl3": {"spin": "singlet", "reacting_bonds": ["B–Cl 1.74 Å, order 1.33"], "charges_e": ["B +0.16"], "dipole_D": 0.0, "symmetry_number": 6}, "SiHCl": {"spin": "singlet", "dipole_D": 1.05, "symmetry_number": 1}, "BCl2SiHCl2": {"spin": "singlet", "reacting_bonds": ["B–Si 2.01 Å, order 0.89", "Si–Cl 2.04 Å, order 1.18"], "charges_e": ["B +0.06", "Si +0.27"], "dipole_D": 1.08, "symmetry_number": 1}}, "the_parted_bond_in_the_product": "B–Cl 3.33 Å, order 0.02", "reaction_enthalpy_at_298_K_kJ_mol": {"ωB97M-V": -182.4, "PW6B95-D3(BJ)": -190.0, "PBE0-D3(BJ)": -203.3, "r²SCAN-D4": -207.3, "CCSD(T)": -190.2, "range": "24.9 kJ/mol, 13% of their mean size", "signs": "agree"}, "of_which_zero_point_kJ_mol": 10.7, "reaction_entropy_at_298_K_J_mol_K": -145.2, "ωB97M-V_reaction_free_energy_at_1_bar_kJ_mol": {"100 °C": -127.4, "200 °C": -111.9, "300 °C": -96.3, "400 °C": -80.9}, "paths": [{"whole_spin": "singlet", "tries": 64, "path": "The lowest found. A lower one may exist.", "stages": [{"no_barrier": "On the potential the free reactants can fall together into the product with no barrier. ωB97X-D3(BJ) single points at 26 places on that approach, from +0 to -225 kJ/mol over those molecules in their lowest spins, show none over 4 kJ/mol, though one between two of them wouldn't show, and that functional and basis tend to bind more than ωB97M-V does."}], "lowest_complexes_found": [{"what": "the reactants' complex", "enthalpy_over_the_free_reactants_at_298_K_kJ_mol": {"ωB97M-V": -63.3, "PW6B95-D3(BJ)": -72.1, "PBE0-D3(BJ)": -79.6, "r²SCAN-D4": -76.2, "range": "16.3 kJ/mol, 22% of their mean size", "signs": "agree"}, "entropy_at_298_K_J_mol_K": -155.5, "parting": ["B–Cl 1.95 Å, order 0.78"], "forming": ["B–Si 2.52 Å, order 0.17", "Si–Cl 2.29 Å, order 0.69"], "other_bonds_between_the_two": ["B–H 1.30 Å, order 0.53"], "charge_on_the_first_reactants_atoms_e": -0.11}]}], "rates": {"no_saddle": "The methods enter only by the reaction's free energy, so their agreement says nothing of the rate's error.", "°C": [100, 200, 300, 400], "log10_rate_constant_cm3_per_molecule_and_s": {"hard spheres": [-9.5, -9.4, -9.4, -9.3]}, "ωB97M-V_log10_chance_per_collision": [0.0, 0.0, 0.0, 0.0], "ωB97M-V_limited_at_300_°C_by": "the reactants' meeting, so this is only a ceiling, and the need to line up can make the real rate far lower"}, "doubts": ["A single product has to lose its energy in collisions, so at a reactor's low pressure the rate can be far lower, or the product may fall apart in another way."], "run_times": ["search over shapes, conformers and spins, with the learned potential OrbMol-v2, 3 runs (3 to 7 atoms): 11 to 18 s each on 4 vCPUs (AMD EPYC).", "ωB97X-D3(BJ) relaxations and vibrations, and single points in four functionals, in PySCF, 2 runs (3 to 4 atoms): 33 to 66 s each on 4 vCPUs (AMD EPYC).", "ωB97X-D3(BJ) relaxations and vibrations, and single points in four functionals, in PySCF (7 atoms): 213 s on 8 vCPUs (AMD EPYC).", "search for a reaction's path, with the learned potential OrbMol-v2 (7 atoms): 130 s on 16 vCPUs (AMD EPYC).", "ωB97X-D3(BJ) single points along a path, in PySCF (7 atoms): 224 s on 8 vCPUs (AMD EPYC).", "ωB97X-D3(BJ) relaxation of a complex, its vibrations, and single points in four functionals, in PySCF (7 atoms): 691 s on 8 vCPUs (AMD EPYC).", "CCSD(T) in a triple-zeta basis, and MP2 in that and a quadruple-zeta one, in PySCF, 2 runs (3 to 4 atoms): 40 to 63 s each on 4 vCPUs (AMD EPYC).", "CCSD(T) in a triple-zeta basis, and MP2 in that and a quadruple-zeta one, in PySCF (7 atoms): 635 s on 8 vCPUs (Intel Xeon)."]}